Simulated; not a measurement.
{"formula": "Ca3Rh2Au", "space_group": "P4/mmm", "property": "plasma frequency and Fermi velocity", "method": {"name": "r²SCAN", "program": "The DFT code and BoltzTraP2 26.3.1", "known_error": "In our tests on 28 metals, its plasma frequencies missed the measured ones by 13% in the median and were mostly too high, most of all in the magnets Fe and FeSn, at 1.7 and 2.6 times the measured."}, "notes": ["BoltzTraP2 interpolated the bands from 1020 irreducible k-points. The sums over the Fermi surface are at 300 K, without spin–orbit coupling. The plasma frequency is Drude's, unscreened. All electrons are taken to have one mean free path λ, which isn't calculated. Correlations that make electrons heavier are left out."], "values": {"plasma_frequency_eV": 4.62, "rms_fermi_velocity_1e5_m_per_s": 6.71, "resistivity_times_mean_free_path_1e-16_ohm_m2": 16.5, "lowest_plasma_frequency_eV": 4.07, "highest_plasma_frequency_eV": 4.87, "resistivity_times_mean_free_path_along_best_axis_1e-16_ohm_m2": 14.6, "resistivity_times_mean_free_path_along_worst_axis_1e-16_ohm_m2": 22.1}, "structure": {"cell": {"a": 3.391, "c": 10.875}, "sites": [["Rh", "2g", 0, 0, 0.3373], ["Au", "1a", 0, 0, 0], ["Ca", "1d", 0.5, 0.5, 0.5], ["Ca", "2h", 0.5, 0.5, 0.1827]], "relaxed_in": "r²SCAN", "starting_structure": "a guess, made by putting other elements into a known structure and scaling its cell"}, "ground_state": {"method": "r²SCAN", "program": "dft", "energy_above_hull_meV_per_atom": 86, "magnetic_order": "none"}, "notes_on_the_results": {"notes": ["The plasma frequency is 4.87 eV in the ab plane and 4.07 along c, with a root mean square of 4.62. On their own k-mesh, these sums have 0.38 states per eV and atom at the Fermi level.", "The resistivity times λ is 14.6 × 10⁻¹⁶ Ω m² in the ab plane and 22.1 along c, with a harmonic mean of 16.5."]}, "run_times": {"this_property": ["r²SCAN single point with band energies, 2 runs (6 atoms, 384 k-points): 14 s (bands at 164 k-points) and 15 s (bands at 72 k-points) on 4 vCPUs (AMD EPYC).", "r²SCAN single point with band energies, 5 runs (6 atoms, 384 k-points): from 8 s (bands at 385 k-points) to 13 s (bands at 1,020 k-points) on 16 vCPUs (AMD EPYC), summing to 46 s.", "BoltzTraP2, band interpolation and Boltzmann transport, 4 runs (6 atoms, 6 bands): from 17 s (385 irreducible k-points) to 20 s (164 irreducible k-points) on 4 vCPUs (AMD EPYC), summing to 76 s.", "Together these used 19 vCPU-minutes."]}}